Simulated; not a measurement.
{"material": "amorphous Al₇₅Si₁₀Y₁₀Sc₅ oxide", "family": "silicate, aluminate and oxynitride glasses", "design": {"Al": 75, "Mg": 0, "Sr": 0, "La": 0, "Y": 10, "Sc": 5, "Ta": 0, "Ti": 0, "nitrogen": 0}, "nominal_atomic_percent": {"Al": 29.41, "Si": 3.92, "Y": 3.92, "Sc": 1.96, "O": 60.78}, "method": "One small cell of this glass, which a learned potential quenched from the melt. r²SCAN in the DFT code relaxed the atoms without spin, in a cell whose volume the potential had set, and HSE06 was run on the result. A gap lies between a cell's highest filled and lowest empty levels at Γ, so tail and defect states count. The formation energy is from the elements' crystals and O₂ and N₂ molecules, with no correction. The quench is many orders of magnitude faster than any real melt's, and the glass has no hydrogen or pores, so a deposited film may be denser or lighter. This composition may crystallise or unmix when it is really melted.", "check_against_measurements": "None of these values has been checked against measurements.", "atoms_in_the_cell": {"Al": 23, "O": 48, "Sc": 2, "Si": 3, "Y": 3}, "shows_crystalline_order": false, "formation_energy_ev_per_atom": -3.195, "r2scan_gap_ev": 4.402, "hse06_gap_ev": 5.452, "relaxation": {"converged": true, "steps": 6, "energy_change_ev": -0.058, "largest_force_left_ev_per_angstrom": 0.053}, "structure_from_the_learned_potential": {"cubic_cell_side_angstrom": 9.822, "positions_angstrom": {"Al": [[0.14, 4.22, 6.301], [7.129, 4.462, 1.047], [6.861, 8.27, 7.274], [9.385, 8.437, 5.786], [9.698, 8.836, 2.492], [7.603, 1.32, 5.758], [4.402, 9.156, 1.761], [1.599, 0.943, 0.53], [1.991, 7.838, 0.305], [1.98, 7.474, 3.405], [4.466, 8.146, 4.441], [6.243, 1.783, 2.957], [1.818, 9.402, 7.679], [5.274, 3.537, 5.273], [6.899, 7.211, 2.405], [4.615, 0.479, 9.208], [2.207, 6.608, 6.39], [3.4, 0.739, 3.902], [8.869, 3.344, 9.188], [5.006, 6.091, 6.829], [2.254, 4.446, 4.046], [4.772, 6.243, 0.055], [4.267, 9.187, 6.833]], "O": [[8.223, 8.195, 1.754], [6.808, 3.313, 2.286], [3.397, 5.433, 7.047], [5.133, 2.152, 9.142], [7.579, 6.319, 3.72], [1.154, 6.445, 9.444], [3.749, 7.614, 0.639], [1.134, 3.563, 2.965], [3.26, 0.696, 7.783], [2.977, 7.241, 4.9], [2.382, 5.802, 2.894], [3.283, 0.367, 0.649], [8.497, 4.443, 5.38], [9.512, 4.517, 7.994], [4.671, 1.068, 2.754], [5.633, 9.504, 7.864], [0.676, 0.085, 6.425], [8.694, 1.738, 0.038], [1.167, 7.832, 1.846], [1.368, 5.177, 5.473], [7.612, 0.802, 2.495], [0.582, 7.378, 6.848], [4.28, 9.795, 5.209], [5.675, 6.529, 8.362], [8.053, 8.258, 8.65], [5.156, 3.384, 7.049], [9.132, 1.708, 4.89], [3.667, 4.825, 0.012], [1.2, 9.288, 9.303], [3.75, 3.625, 4.495], [5.732, 9.548, 0.61], [5.995, 5.201, 5.539], [3.145, 8.915, 3.123], [1.086, 2.72, 6.568], [7.042, 3.89, 9.125], [6.338, 2.167, 4.761], [7.407, 2.085, 7.343], [5.32, 7.712, 6.053], [0.286, 8.27, 4.151], [2.936, 8.091, 7.339], [0.515, 0.585, 1.907], [7.827, 9.381, 6.039], [5.471, 8.069, 2.98], [7.917, 6.879, 6.343], [1.612, 2.65, 9.787], [6.261, 6.005, 1.184], [1.905, 1.331, 4.426], [8.954, 4.341, 0.902]], "Sc": [[9.283, 6.66, 8.384], [7.703, 9.772, 0.469]], "Si": [[7.558, 5.723, 5.193], [0.795, 1.49, 5.542], [6.228, 2.821, 8.161]], "Y": [[1.618, 4.755, 1.084], [3.136, 3.403, 8.203], [9.164, 2.422, 2.46]]}}, "structure_relaxed_by_dft": {"cubic_cell_side_angstrom": 9.822, "positions_angstrom": {"Al": [[0.134, 4.224, 6.289], [7.126, 4.466, 1.046], [6.848, 8.249, 7.292], [9.36, 8.424, 5.788], [9.706, 8.821, 2.492], [7.596, 1.316, 5.753], [4.412, 9.153, 1.773], [1.61, 0.943, 0.539], [1.999, 7.842, 0.297], [2.0, 7.467, 3.406], [4.463, 8.163, 4.444], [6.241, 1.791, 2.952], [1.823, 9.43, 7.685], [5.267, 3.529, 5.283], [6.9, 7.211, 2.404], [4.631, 0.476, 9.222], [2.209, 6.607, 6.391], [3.4, 0.752, 3.908], [8.856, 3.355, 9.172], [5.001, 6.098, 6.819], [2.259, 4.43, 4.054], [4.781, 6.247, 0.035], [4.256, 9.201, 6.843]], "O": [[8.229, 8.189, 1.748], [6.818, 3.316, 2.282], [3.404, 5.437, 7.052], [5.152, 2.152, 9.163], [7.579, 6.304, 3.712], [1.153, 6.453, 9.44], [3.754, 7.606, 0.628], [1.142, 3.565, 2.96], [3.259, 0.723, 7.789], [2.975, 7.251, 4.909], [2.415, 5.79, 2.901], [3.3, 0.367, 0.655], [8.497, 4.444, 5.374], [9.512, 4.525, 7.984], [4.67, 1.078, 2.759], [5.62, 9.49, 7.878], [0.661, 0.084, 6.438], [8.665, 1.764, 0.054], [1.182, 7.815, 1.849], [1.373, 5.176, 5.474], [7.608, 0.803, 2.499], [0.569, 7.362, 6.836], [4.279, 9.812, 5.219], [5.679, 6.56, 8.34], [8.065, 8.253, 8.641], [5.154, 3.38, 7.06], [9.121, 1.687, 4.876], [3.687, 4.821, 9.821], [1.213, 9.294, 9.308], [3.746, 3.586, 4.506], [5.753, 9.54, 0.62], [5.987, 5.199, 5.533], [3.158, 8.916, 3.132], [1.061, 2.716, 6.548], [7.032, 3.897, 9.114], [6.336, 2.171, 4.759], [7.41, 2.082, 7.342], [5.307, 7.717, 6.048], [0.276, 8.268, 4.153], [2.925, 8.102, 7.352], [0.493, 0.574, 1.889], [7.801, 9.376, 6.03], [5.476, 8.069, 2.983], [7.914, 6.88, 6.331], [1.627, 2.649, 9.798], [6.264, 6.016, 1.169], [1.888, 1.312, 4.433], [8.951, 4.353, 0.886]], "Sc": [[9.3, 6.67, 8.386], [7.718, 9.782, 0.484]], "Si": [[7.549, 5.722, 5.193], [0.775, 1.473, 5.538], [6.23, 2.818, 8.16]], "Y": [[1.626, 4.76, 1.111], [3.161, 3.38, 8.227], [9.142, 2.428, 2.411]]}}, "run_times": ["a learned potential's quench at 7 K/ps in LAMMPS, 4 melts to a run, 4 runs (398 to 403 atoms): 2,789 to 3,790 s each on 4 vCPUs (AMD EPYC, Intel Xeon).", "a learned potential's quench of 6 small cells in LAMMPS (79 atoms): 315 s on 4 vCPUs (AMD EPYC).", "r²SCAN relaxation, 6 runs (79 atoms): 10 to 28 s each on 16 vCPUs (AMD EPYC, Intel Xeon).", "r²SCAN single point, 6 runs (79 atoms): 5 to 12 s each on 16 vCPUs (AMD EPYC, Intel Xeon).", "HSE06 single point, 6 runs (79 atoms): 11 to 34 s each on 16 vCPUs (AMD EPYC, Intel Xeon)."]}